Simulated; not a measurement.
{"series": "The ideal strength of spinel crystals in shear on (1 1 1) along [1 1 -2]", "what_changes": "the crystal", "about": "These values are gathered from the members' own records, and the series may have further members that aren't given here. A pair of members is compared in the methods that have both. The methods disagree on it if two put it in opposite orders, each by more than any stated margin, and it's otherwise too close to tell if one is within that margin. Signs are counted likewise. A percentage is null where the mean size is within the margin. Agreement between methods doesn't show that they're right.", "quantities": [{"quantity": "the peak stress, in GPa", "methods_and_checks": ["The ideal strength is the first peak of the true stress against the engineering strain, along a path that keeps the cell's periodicity and the symmetry that the load leaves. It is an upper bound for a crystal with no defects, and real ones usually fail far below it. Each functional followed its own path in VASP 6.6.1 (a patched build), but any value of HSE06's is an estimate from a single point. On the cases calculated so far, the main method missed its check against published measurements, most of them taken from abstracts or at second hand: a crystal's lowest limit in shear differed from the stress at an indenter's first pop-in by 38% (1.9 GPa) at the median of 22 crystals, and was the higher in 12, and the order was right in 83% of the pairs whose measurements differ by over 30%."], "members": [{"member": "spinel MgAl2O4", "note": "In r²SCAN the path becomes unstable at about 33.2% strain and 14.6 GPa, which is 59% of its highest stress, by a soft phonon at Γ. Beyond that the crystal would leave this path. It may fail there, or turn into a less symmetric form that carries more, which wasn't followed.", "r2SCAN": 25.0, "PBEsol": 23.0, "RPBE": 20.2, "HSE06": 24.6}, {"member": "spinel ZnGa2O4", "note": "In r²SCAN the path becomes unstable at about 29.3% strain and 11.6 GPa, which is 84% of its highest stress, by a soft phonon at Γ. Beyond that the crystal would leave this path. It may fail there, or turn into a less symmetric form that carries more, which wasn't followed. The functionals peak at very different strains, so they may not fail in the same way.", "r2SCAN": 13.9, "PBEsol": 12.9, "RPBE": 10.1, "HSE06": 13.7}], "agreement": {"margin": 0.2, "all methods": {"on_each_member's_sign": {"agree": 2, "disagree": 0}, "on_each_pair's_order": {"agree": 1, "disagree": 0}}, "PBEsol against r2SCAN": {"on_each_member's_sign": {"agree": 2, "disagree": 0}, "on_each_pair's_order": {"agree": 1, "disagree": 0}, "mean_difference": -1.5, "mean_absolute_difference_as_percent_of_the_mean_size": 7.7, "mean_absolute_difference_in_changes_between_members_as_percent_of_their_mean_size": 9.0}, "RPBE against r2SCAN": {"on_each_member's_sign": {"agree": 2, "disagree": 0}, "on_each_pair's_order": {"agree": 1, "disagree": 0}, "mean_difference": -4.3, "mean_absolute_difference_as_percent_of_the_mean_size": 22.1, "mean_absolute_difference_in_changes_between_members_as_percent_of_their_mean_size": 9.0}, "HSE06 against r2SCAN": {"on_each_member's_sign": {"agree": 2, "disagree": 0}, "on_each_pair's_order": {"agree": 1, "disagree": 0}, "mean_difference": -0.3, "mean_absolute_difference_as_percent_of_the_mean_size": 1.5, "mean_absolute_difference_in_changes_between_members_as_percent_of_their_mean_size": 1.8}}}, {"quantity": "the strain at the peak, in per cent", "methods_and_checks": ["The ideal strength is the first peak of the true stress against the engineering strain, along a path that keeps the cell's periodicity and the symmetry that the load leaves. It is an upper bound for a crystal with no defects, and real ones usually fail far below it. Each functional followed its own path in VASP 6.6.1 (a patched build), but any value of HSE06's is an estimate from a single point. On the cases calculated so far, the main method missed its check against published measurements, most of them taken from abstracts or at second hand: a crystal's lowest limit in shear differed from the stress at an indenter's first pop-in by 38% (1.9 GPa) at the median of 22 crystals, and was the higher in 12, and the order was right in 83% of the pairs whose measurements differ by over 30%."], "members": [{"member": "spinel MgAl2O4", "note": "In r²SCAN the path becomes unstable at about 33.2% strain and 14.6 GPa, which is 59% of its highest stress, by a soft phonon at Γ. Beyond that the crystal would leave this path. It may fail there, or turn into a less symmetric form that carries more, which wasn't followed.", "r2SCAN": 49.0, "PBEsol": 49.0, "RPBE": 49.0}, {"member": "spinel ZnGa2O4", "note": "In r²SCAN the path becomes unstable at about 29.3% strain and 11.6 GPa, which is 84% of its highest stress, by a soft phonon at Γ. Beyond that the crystal would leave this path. It may fail there, or turn into a less symmetric form that carries more, which wasn't followed. The functionals peak at very different strains, so they may not fail in the same way.", "r2SCAN": 52.5, "PBEsol": 56.0, "RPBE": 31.5}], "agreement": {"margin": 2.0, "all methods": {"on_each_member's_sign": {"agree": 2, "disagree": 0}, "on_each_pair's_order": {"agree": 0, "disagree": 1}}, "PBEsol against r2SCAN": {"on_each_member's_sign": {"agree": 2, "disagree": 0}, "on_each_pair's_order": {"agree": 1, "disagree": 0}, "mean_difference": 1.75, "mean_absolute_difference_as_percent_of_the_mean_size": 3.4, "mean_absolute_difference_in_changes_between_members_as_percent_of_their_mean_size": 100.0}, "RPBE against r2SCAN": {"on_each_member's_sign": {"agree": 2, "disagree": 0}, "on_each_pair's_order": {"agree": 0, "disagree": 1}, "mean_difference": -10.5, "mean_absolute_difference_as_percent_of_the_mean_size": 20.7, "mean_absolute_difference_in_changes_between_members_as_percent_of_their_mean_size": 600.0}}}]}